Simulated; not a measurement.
{"formula": "Ac2InSbO7", "space_group": "Imma", "property": "band gap", "method": {"name": "HSE06, without phonons or spin–orbit coupling, but for the values that name the coupling", "program": "dft", "known_error": "In our tests on 31 oxides and halides of Zn, Cd, Ga, In, Ge, Sn or Sb, HSE06's gap was nearly always narrower than the measured one, by 0.55 eV on average."}, "notes": ["The change that spin–orbit coupling makes to the gap is from HSE06 made self-consistent with it."], "structure": {"cell": {"a": 7.692, "b": 7.804, "c": 10.987}, "sites": [["In", "4c", 0.25, 0.25, 0.25], ["Ac", "4a", 0, 0, 0], ["Ac", "4d", 0.25, 0.25, 0.75], ["Sb", "4b", 0, 0, 0.5], ["O", "4e", 0, 0.25, 0.1607], ["O", "4e", 0, 0.25, 0.5622], ["O", "4e", 0, 0.25, 0.8741], ["O", "16j", 0.1896, 0.0346, 0.3783]], "relaxed_in": "r²SCAN", "starting_structure": "a guess, made by putting other elements into another crystal's structure, and relaxing or resizing it with learned potentials"}, "values": {"band_gap_eV": 3.41, "gap_type": "direct", "valence_top_at": "Γ", "conduction_bottom_at": "Γ", "least_direct_gap_eV": 3.41, "band_gap_with_spin_orbit_eV": 3.42, "least_direct_gap_with_spin_orbit_eV": 3.42}, "ground_state": {"method": "r²SCAN", "program": "dft", "energy_above_hull_meV_per_atom": 0, "band_gap_eV": 2.56, "band_gap_with_spin_orbit_eV": 2.57, "magnetic_order": "none"}, "run_times": {"this_property": ["HSE06 single point with band energies (22 atoms, 3×3×3 k-mesh, bands at 6 k-points): 37 s on 32 vCPUs (Intel Xeon).", "HSE06 single point (22 atoms, 16 k-points): 30 s on 16 vCPUs (Intel Xeon).", "HSE06+SOC single point (22 atoms, 16 k-points): 7.6 min on 32 vCPUs (Intel Xeon).", "Together these used 4.5 vCPU-hours."]}}